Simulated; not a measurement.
{"film": "amorphous In–Zn oxide (In:Zn = 2:1)", "defect": "an added N₂ molecule", "series": "N₂ molecules in amorphous In–Zn oxide (In:Zn = 2:1), from site to site", "method": "Plane-wave PAW DFT in our DFT code, at the one k-point (¼, ¼, ¼) and at the film's own fixed lattice. r²SCAN found the structures, with the middle of a smooth cutoff at 330 eV in the searches and then at 540 eV. HSE06, DD-PBE0 and HISS are single points at those structures, at 510 eV. DD-PBE0 has 1/ε∞ = 0.246 of exact exchange, by the film's calculated ε∞, and HISS is a double range-separated hybrid. An even number of electrons was relaxed without spin, and then tested for a lower magnetic state in r²SCAN, but not in the hybrids. \"HSE06, relaxed\" is no single point, but has each structure converged again in HSE06. At each charge DFT relaxed starting structures about the site. Where a first round of those gave a form of the wanted sort, with an even number of electrons, a learned potential proposed more. The lowest form of that sort was taken, which needn't be the lowest in the cell. Where hops were searched, it then settled, step by step, into any lower minimum that it reaches with its charge kept, either over less than 0.2 eV or, if that minimum is no hop away, by a way no higher than its lowest hop. The film wasn't annealed about it. Only whole, neutral N₂ was searched. The first starts lay within about 3.5 Å of the chosen O, and were followed wherever they relaxed to. No dispersion correction was added, which would lower a molecule's energy in the film. Its turning and rattling are treated as harmonic vibrations, which is crude in a wide void. A hop moves the defect by over 1.5 Å, or changes which anions are bonded to each other. It keeps its charge all the way, and in r²SCAN has a barrier back of at least 0.15 eV. Ways on which the charge leaves for a band weren't aimed at, and don't count. A hop may only cross the void that it's in, and leaving that can take several times as much, so the lowest doesn't show how mobile it is. It starts beside its cell's widest void, so the barriers to leaving that are probably higher than those between narrower places. A hop's barrier is r²SCAN's highest saddle over the start, with no zero-point energy or correction for images. Where it has several, those within 0.1 eV of that one were tested too, and some lower ones, as where its prefactor is large. Its rate adds the waiting time over any of them that lengthens the wait by a quarter or more in some method. An untested one may still be the slowest. A rate is along that one way, and counts no time in any minimum but the start. A hop's end may fall further. A single hop may be undone, so these aren't the activation energies of diffusion. Climbing-image nudged elastic bands (NEBs) ran towards the likeliest neighbouring minima. A saddle was sought at each hump, and any that converged was relaxed down both sides, until saddles, or NEBs with no hump, joined the two ends, or a few rounds had run. The lowest hops found are given, with each sort of end in turn. Rates are from harmonic transition-state theory with quantum modes and no thermal expansion, times Skodje and Truhlar's tunnelling factor for a parabolic barrier. A prefactor is one saddle's rate divided by exp(−barrier/kT), so it includes the zero-point energy, which the barrier leaves out. Every method's rate has r²SCAN's prefactor, in which any other mode within 15 cm⁻¹ of zero counts as 15. The modes are the whole cell's, at the lower cutoff. Structures and charges are r²SCAN's. A way that was still unjoined after a few rounds of NEBs was dropped, unless those put it under every joined hop, in which case more were run. In, Ga and Zn count as bonded to O, F or N within 2.65, 2.35 and 2.5 Å, and to Cl within 0.35 more. Two anions are bonded within 2.1 Å, or 2.3 with Cl. A metal's count of O leaves out an added O₂. Its bond to O is broken or made if it passes that length by 0.15 Å on both sides.", "film's_making": "The film is modelled by 8 cubic, periodic and stoichiometric cells of 168 atoms, with no surface and no hydrogen of their own. A learned potential cooled each from a melt, at 30 K/ps from 1,900 to 700 K, at no pressure. Most compositions were cooled more slowly, but those like this one then tend to crystallise. r²SCAN relaxed the cells to zero pressure, though a cube keeps a shear stress of about 1 GPa, and aged them: it put a vacancy (neutral, and +2) or a proton at each O, or a hydride beside each metal atom, relaxed, undid that and relaxed again, and kept any form that was over 0.04 eV lower with no O–O or metal–metal bond. A wider search can still find lower ones. A sputtered or ALD film isn't made so, and its structure may differ.", "known_errors": "At 14 sites of seven such defects in two compositions, r²SCAN's search was repeated with about twice the starts and paths. Two, of F and Cl in an O's place, found lower starts and hadn't ended. Of the others' 14 lowest barriers, eight stayed within 0.05 eV, and six fell, by 3 to 23%, so a lower hop is often missed. Converged again in cells four times as large, in r²SCAN at the lower cutoff, 13 barriers moved by 0.06 eV (root mean square; 4% of their mean), and one of them by about 20%. Another, which moves 26 atoms, didn't converge there. At the same structures, 94 r²SCAN barriers, none of them O₂'s, differed in VASP by 0.05 eV (root mean square; 4% of their mean), and the oxide ion's by 9%. Against the RPA at the same structures, 131 barriers of F, Cl, N₂ and the oxide ion differed by 8% in r²SCAN, 4% in HSE06, 5% in DD-PBE0 and 14% in HISS (root mean squares, over their mean of 1.3 eV). These defects' prefactors weren't tested, and nor was the harmonic approximation.", "lab_check": "We know of no measured barrier or rate that is surely this defect's, so these values are unchecked.", "cell": {"atoms": "In48 Zn24 O96", "side_Å": 13.02, "film's_density_g/cm³": 6.48}, "site": "cell 4, site 95, an O that was chosen beside its cell's widest void", "charges": [{"charge": "0", "start": {"it_is": "an N₂ molecule", "bonds": ["N–N at 1.096 Å"], "its_anions": [{"atom": "N", "its_metals_(and_how_many_O_each_has)": "In at 2.61 Å (5 O)", "Bader_charge_e": -0.12}, {"atom": "N", "its_metals_(and_how_many_O_each_has)": "none", "Bader_charge_e": -0.02}]}, "search": "12 relaxations at neighbouring places, 19 NEBs and 13 saddles, some of which may be the same", "hops": [{"hop": "N₂ moves to another place", "its_move_Å": 4.44, "saddles_on_the_way": 5, "film's_change": {"furthest_move": "N by 4.66 Å", "move_over_0.5_Å": "2 N, 10 O and 5 Zn", "bonds_broken": "7 In–O and 5 Zn–O", "bonds_made": "6 In–O and 6 Zn–O"}, "saddle": {"its_unstable_mode_moves_most": "N", "bonds": ["N–N at 1.104 Å"], "its_anions": [{"atom": "N", "its_metals_(and_how_many_O_each_has)": "In at 2.60 Å (5 O)", "Bader_charge_e": -0.02}, {"atom": "N", "its_metals_(and_how_many_O_each_has)": "In at 2.49 Å (5 O)", "Bader_charge_e": -0.08}], "atoms_within_3.5_Å_of_the_moving_N_xyz": "N 0.00 0.00 0.00; N 0.42 -1.01 0.17; O 0.13 0.28 2.43; In -1.69 -1.27 -1.33; In 2.65 0.56 0.16; O 2.29 -0.85 -1.25; O -0.47 -0.32 -2.73; In -1.53 -0.92 2.30; O -2.50 -1.51 0.58; O 1.72 2.35 0.89; O -2.96 0.50 -1.24", "imaginary_wavenumber_cm⁻¹": 125}, "end": {"it_is": "an N₂ molecule", "bonds": ["N–N at 1.097 Å"], "its_anions": [{"atom": "N", "its_metals_(and_how_many_O_each_has)": "In at 2.59 Å (5 O)", "Bader_charge_e": -0.09}, {"atom": "N", "its_metals_(and_how_many_O_each_has)": "Zn at 2.44 Å (4 O)", "Bader_charge_e": -0.03}]}, "end_over_the_start_eV": {"r²SCAN": 0.33, "HSE06": 0.27, "DD-PBE0": 0.28, "HISS": 0.18}, "barrier_eV": {"r²SCAN": 2.18, "HSE06": 1.99, "DD-PBE0": 2.0, "HISS": 1.8}, "barrier's_range_across_methods": {"eV": 0.38, "percent_of_their_mean": 19}, "zero-point_change_eV": 0.05, "rates": {"100 °C": {"prefactor_THz": 0.89, "log10_of_the_rate_per_second": {"r²SCAN": -17.4, "HSE06": -14.9, "DD-PBE0": -15.0, "HISS": -12.3}, "range_in_decades": 5.1}, "250 °C": {"prefactor_THz": 1.2, "log10_of_the_rate_per_second": {"r²SCAN": -8.9, "HSE06": -7.1, "DD-PBE0": -7.2, "HISS": -5.2}, "range_in_decades": 3.6}, "400 °C": {"prefactor_THz": 1.3, "log10_of_the_rate_per_second": {"r²SCAN": -4.2, "HSE06": -2.8, "DD-PBE0": -2.8, "HISS": -1.3}, "range_in_decades": 2.8}}, "notes": ["At the saddle, relaxing in HSE06 led to another structure, with a move of 1.0 Å, so that has no value.", "At the end, relaxing in HSE06 led to another structure, with a move of 0.7 Å, so that has no value.", "Much of the cell rearranges on the way, so its barrier and prefactor may depend strongly on the cell's size."]}], "barriers_of_the_other_hops_that_were_found,_in_r²SCAN_at_the_lower_cutoff_eV": [2.21, 2.37]}], "note_on_the_runs": "A run of rough relaxations has up to four, with the time of all and the steps of the longest.", "run_times": ["rough r²SCAN relaxations of a search, in our DFT code, 3 runs (170 atoms): 619 to 903 s each on 4 vCPUs (AMD EPYC 9755).", "rough r²SCAN bands, with their saddles and descents, in our DFT code, 19 runs (170 atoms): 241 to 3,923 s each on 4 vCPUs (AMD EPYC, AMD EPYC 9755, Intel Xeon).", "r²SCAN saddle search and single point, in our DFT code (170 atoms): 396 s on 8 vCPUs (AMD EPYC 9755).", "single points in HSE06, DD-PBE0, HISS, with the search for lower states, in our DFT code, 2 runs (170 atoms): 39 to 43 s each on one H100.", "HSE06 saddle search and single point, in our DFT code (170 atoms): 83 s on one H100.", "r²SCAN relaxation and single point, in our DFT code (170 atoms): 309 s on 8 vCPUs (AMD EPYC 9755).", "HSE06 relaxation and single point, in our DFT code (170 atoms): 732 s on 16 vCPUs (Intel Xeon).", "the whole cell's rough r²SCAN force constants, by finite differences, in our DFT code, 2 runs (170 atoms): 13,323 to 13,616 s each on 4 vCPUs (AMD EPYC)."]}